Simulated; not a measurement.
{"title": "Ordered monolayers of R–SH (R = ethyl) on bare Ni(111)", "method": "Plane-wave PAW DFT in VASP 6.6.1, at 0 K with no vibrations. rev-vdW-DF2 relaxed the structures, and r²SCAN+rVV10, optB88-vdW and BEEF-vdW are single points on those. The three vdW-DFs use VASP's recommended PAW datasets at 500 eV, and r²SCAN+rVV10 harder ones at 600 eV. The single points have real-space projectors, a dipole correction and on a metal a finer mesh of k-points than the relaxations. Smearing is Gaussian, of 0.15 eV on a metal and otherwise 0.03, and energies are extrapolated to none. At each density, rigid molecules with extended chains were packed from random starts, the learned potential PET-MAD-S with D3 relaxed and varied the best of those, and DFT relaxed the lowest few. The free molecule is the lowest of up to four conformers, with its chain extended. The face is a ferromagnet, with collinear spins.", "known_errors": "This kind of calculation missed our marks against measured monolayers, each of which was compared at its measured density, or else at the one with the lowest energy per molecule. For 33 layers the change of work function was off by 0.5 to 0.6 eV (69 to 87%, by the functional), mostly too negative, which is about as poor as guessing one value. Only 8 of those were measured from a clean face, and there rev-vdW-DF2 was off by 0.4 eV (56%). The tilts of 22 were off by 23° (109%), mostly too large. The thicknesses of 13 were off by 18%, and the densities of 18 by 19%, both mostly too small. The energies are unchecked. A second, harder search of 55 random layers found a packing over 0.1 eV lower for 3 of them, by up to 0.3 eV (16%). It moved their changes of work function, which depend strongly on the packing, by about 0.14 eV (12%) on average, and by up to 1.6 eV. Finer k-points moved 16 layers' energies by at most 0.02 eV (0.3% on average). The layer is a perfect crystal with at most three molecules in its cell, on a flat face. So small a cell can space the heads unevenly, which overstates a layer's crowding. A real layer has disordered chains, domains and pinholes, and may rebuild the face, as thiolates do on Cu, Ag and Au by binding adatoms. The search started from the stated form of the head, with acidic protons free to move, so another form may be lower. No barrier to forming the layer, or to its falling apart, was calculated. The energies leave out the entropy that a gas loses on binding, and any solvent, so they don't by themselves say which density forms. ", "face": {"name": "bare Ni(111)", "made": "The slab was cut from the bulk crystal, with 4 atomic layers. The lowest 2 are held at the bulk's places. It keeps the lattice constants of r²SCAN+rVV10, and was relaxed again in each layer's own cell."}, "molecule": {"formula": "C₂H₆S", "smiles": "SCC", "R": "ethyl"}, "equation": "R–SH → RS* + ½ H₂", "notation": "* marks what is on the face, and a negative energy is downhill from the clean face and the gas. A tilt is from the face's normal, and the thickness runs from the clean face's highest atom to each molecule's highest, both other than H, and is averaged over the cell's molecules. The change of work function is that of the vacuum level over the face, against that under the slab. The change of moment is the whole cell's spin less the clean slab's, and is uncertain by about 0.2 μB, a third of a thiolate's.", "layers": [{"molecules_per_nm²": 5.5, "area_per_molecule_Å²": 18.2, "molecules_in_the_cell": 2, "k_points": "5×10, and 4×7 in r²SCAN+rVV10", "energy_of_the_equation_per_molecule_eV": {"rev-vdW-DF2": -1.75, "r²SCAN+rVV10": -1.9, "optB88-vdW": -1.76, "BEEF-vdW": -1.27}, "energy_per_area_in_rev-vdW-DF2_eV_per_nm²": -9.6, "change_of_work_function_eV": {"rev-vdW-DF2": -1.73, "r²SCAN+rVV10": -1.55, "optB88-vdW": -1.67, "BEEF-vdW": -1.51}, "change_of_moment_per_molecule_μB": {"rev-vdW-DF2": -0.3, "r²SCAN+rVV10": -0.3, "optB88-vdW": -0.3, "BEEF-vdW": -0.3}, "work_function_of_the_clean_slab_eV": {"rev-vdW-DF2": 5.37, "r²SCAN+rVV10": 5.02, "optB88-vdW": 5.38, "BEEF-vdW": 5.28}, "thickness_Å": 4.2, "each_molecule's_bonds_to_the_face_Å": ["S–Ni 2.16, S–Ni 2.18, S–Ni 2.41", "S–Ni 2.17, S–Ni 2.18"], "packings_relaxed_with_the_potential": 73, "DFT's_other_packings_above_it_eV_per_molecule": [0.02]}, {"molecules_per_nm²": 4.81, "area_per_molecule_Å²": 20.8, "molecules_in_the_cell": 1, "k_points": "8×10, and 6×7 in r²SCAN+rVV10", "energy_of_the_equation_per_molecule_eV": {"rev-vdW-DF2": -1.75, "r²SCAN+rVV10": -1.93, "optB88-vdW": -1.74, "BEEF-vdW": -1.21}, "energy_per_area_in_rev-vdW-DF2_eV_per_nm²": -8.4, "change_of_work_function_eV": {"rev-vdW-DF2": -2.07, "r²SCAN+rVV10": -2.0, "optB88-vdW": -2.02, "BEEF-vdW": -1.87}, "change_of_moment_per_molecule_μB": {"rev-vdW-DF2": -0.4, "r²SCAN+rVV10": -0.6, "optB88-vdW": -0.4, "BEEF-vdW": -0.4}, "work_function_of_the_clean_slab_eV": {"rev-vdW-DF2": 5.37, "r²SCAN+rVV10": 5.02, "optB88-vdW": 5.38, "BEEF-vdW": 5.28}, "thickness_Å": 3.4, "each_molecule's_bonds_to_the_face_Å": ["S–Ni 2.16, S–Ni 2.19, S–Ni 2.22"], "packings_relaxed_with_the_potential": 51, "DFT's_other_packings_above_it_eV_per_molecule": [0.01, 0.01]}, {"molecules_per_nm²": 3.85, "area_per_molecule_Å²": 26.0, "molecules_in_the_cell": 1, "k_points": "7×10, and 5×8 in r²SCAN+rVV10", "energy_of_the_equation_per_molecule_eV": {"rev-vdW-DF2": -1.76, "r²SCAN+rVV10": -1.91, "optB88-vdW": -1.73, "BEEF-vdW": -1.25}, "energy_per_area_in_rev-vdW-DF2_eV_per_nm²": -6.8, "change_of_work_function_eV": {"rev-vdW-DF2": -1.95, "r²SCAN+rVV10": -1.91, "optB88-vdW": -1.91, "BEEF-vdW": -1.75}, "change_of_moment_per_molecule_μB": {"rev-vdW-DF2": -0.4, "r²SCAN+rVV10": -0.3, "optB88-vdW": -0.4, "BEEF-vdW": -0.4}, "work_function_of_the_clean_slab_eV": {"rev-vdW-DF2": 5.37, "r²SCAN+rVV10": 5.01, "optB88-vdW": 5.39, "BEEF-vdW": 5.28}, "thickness_Å": 3.4, "each_molecule's_bonds_to_the_face_Å": ["S–Ni 2.16, S–Ni 2.19, S–Ni 2.23"], "packings_relaxed_with_the_potential": 50, "DFT's_other_packings_above_it_eV_per_molecule": [0.02, 0.02]}], "between_the_densities": {"molecules_per_nm²_with_the_lowest_energy_per_molecule": {"rev-vdW-DF2": 3.85, "r²SCAN+rVV10": 4.81, "optB88-vdW": 5.5, "BEEF-vdW": 5.5}, "one_density_is_within_0.05_eV_of_the_lowest_in_every_method": true, "energy_of_each_added_molecule_eV": {"from 3.85 to 4.81 per nm²": {"rev-vdW-DF2": -1.7, "r²SCAN+rVV10": -2.0, "optB88-vdW": -1.7, "BEEF-vdW": -1.1}, "from 4.81 to 5.50 per nm²": {"rev-vdW-DF2": -1.8, "r²SCAN+rVV10": -1.7, "optB88-vdW": -1.9, "BEEF-vdW": -1.7}}, "note": "An added molecule's energy is a small difference between two layers, which magnifies their errors several times."}, "structure_of_one_layer": {"molecules_per_nm²": 4.81, "cell_Å": [[-4.901, 0.0, 0.0], [0.0, -4.244, 0.0], [0.0, 0.0, 30.0]], "atoms_Å": ["Ni -2.45 -2.83 1.00 held", "Ni -1.23 -3.54 3.00 held", "Ni -4.90 0.01 5.01", "Ni -3.67 -0.71 7.04", "Ni 0.00 -2.83 1.00 held", "Ni -3.68 -3.54 3.00 held", "Ni -2.45 0.00 5.00", "Ni -1.23 -0.72 6.98", "Ni -1.23 -0.71 1.00 held", "Ni 0.00 -1.41 3.00 held", "Ni -3.67 -2.11 5.03", "Ni -2.41 -2.82 7.05", "Ni -3.68 -0.71 1.00 held", "Ni -2.45 -1.41 3.00 held", "Ni -1.22 -2.13 5.03", "Ni -4.95 -2.82 7.07", "S -3.72 -3.53 8.71", "C -4.06 -4.54 10.25", "C -5.53 -4.84 10.40", "H -3.45 -5.46 10.15", "H -3.67 -3.93 11.07", "H -6.12 -3.91 10.43", "H -5.71 -5.40 11.34", "H -5.90 -5.46 9.56"]}, "run_times": ["rev-vdW-DF2 relaxation of a molecule in VASP, with the learned potential PET-MAD-S choosing the steps, 3 runs (2 to 9 atoms): 160 to 535 s each on 8 vCPUs (AMD EPYC, Intel Xeon).", "single points of a molecule in VASP, in rev-vdW-DF2, optB88-vdW, BEEF-vdW, 2 runs (2 to 9 atoms): 206 to 409 s each on 8 vCPUs (AMD EPYC).", "single points of a molecule in VASP, in r²SCAN+rVV10, 2 runs (2 to 9 atoms): 183 to 461 s each on 8 vCPUs (AMD EPYC).", "search over packings with the learned potential PET-MAD-S and D3 (44 atoms): 237 s on 32 vCPUs (AMD EPYC).", "rev-vdW-DF2 relaxation in VASP, with the learned potential PET-MAD-S choosing the steps, 17 runs (16 to 44 atoms): 667 to 7,084 s each on 16 vCPUs (AMD EPYC, Intel Xeon).", "single points in VASP, in rev-vdW-DF2, optB88-vdW, BEEF-vdW, with spin, 8 runs (16 to 44 atoms): 1,676 to 4,670 s each on 32 vCPUs (AMD EPYC, Intel Xeon).", "single points in VASP, in r²SCAN+rVV10, with spin, 6 runs (16 to 44 atoms): 2,826 to 6,748 s each on 32 vCPUs (AMD EPYC, Intel Xeon).", "search over packings with the learned potential PET-MAD-S and D3, 2 runs (24 to 28 atoms): 176 to 193 s each on 16 vCPUs (AMD EPYC)."]}